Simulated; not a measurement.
{"series": "Re clusters on bare ZrN(100)", "what_changes": "the number of atoms", "about": "These values are gathered from the members' own records, and the series may have further members that aren't given here. A pair of members is compared in the methods that have both. The methods disagree on it if two put it in opposite orders, each by more than any stated margin, and it's otherwise too close to tell if one is within that margin. Signs are counted likewise. A percentage is null where the mean size is within the margin. Agreement between methods doesn't show that they're right.", "quantities": [{"quantity": "binding of the last atom, against a lone adatom, in eV", "methods_and_checks": ["Slab DFT in our DFT code, on the lowest flat and heaped clusters that a search with learned potentials and DFT found. Each semilocal method relaxed those, and any hybrid's or VASP's values are single points. A positive binding is a gain. One that breaks or much stretches a bond of the slab counts as reacted, and is used only where no other was found, or where most clusters react. A cluster is heaped if an atom sits on top of others, or stands over 1.2 Å above one and clearly further from the slab, so an upright one counts. Any other is called flat, and can be tilted, puckered or even three-dimensional. Either may be a saddle. This method missed our own marks against measurements. In r²SCAN+rVV10, dimers' binding on metals had a median error of 47% (0.09 eV; always guessing the measured median gives 34%), too strong in 6 of 14, with the right sign in 10 of 11 changes over 0.1 eV. Lone atoms' binding, nearly all on metals, had a median error of 26% (0.53 eV; always guessing the measured median gives 15%), too strong in 21 of 26, with the right sign in 48 of 62 changes over 0.1 eV. Whether the flat cluster of six is the lower gave the observed wetting in 50 of 59 pairs, and wrongly said 'wets' in 9 and 'does not wet' in 0, while guessing that metals alone are wetted gets 50. No nitride, silica or passivated face was among these. The search can miss a form's lowest cluster, and the slab, its mesh or a sheet's cell can be too small. A search of twice the effort from another seed, on 25 random pairs whose surface mostly stays intact, ended over 0.1 eV lower for 8 of 129 structures and as much higher for 1 (by at most 1.2 eV, or 11% of that one's binding against free atoms). It found 6 forms that the first hadn't, and missed 3. With a denser mesh (and a metal one layer thicker) or a wider sheet, the binding per atom of 12 clusters of four against free atoms moved by at most 0.09 eV (2%). Heaped less flat moved by at most 0.11 eV (10% of its mean size), but for one case whose new search missed the lowest heap, by 2.0 eV."], "members": [{"member": "2 atoms", "r²SCAN+rVV10": 1.54, "RPBE": 1.45, "PBEsol": 1.65}, {"member": "3 atoms", "note": "Its own record lists doubts.", "r²SCAN+rVV10": 1.55, "RPBE": 1.69, "PBEsol": 1.92}, {"member": "4 atoms", "note": "Its own record lists doubts.", "r²SCAN+rVV10": 2.9, "RPBE": 2.67, "PBEsol": 3.23}, {"member": "5 atoms", "note": "Its flat form's atoms differ in height by 1.0 Å, so that form isn't a level layer. Its own record lists doubts.", "r²SCAN+rVV10": 2.66, "RPBE": 2.78, "PBEsol": 2.64}, {"member": "6 atoms", "note": "Its flat form's atoms differ in height by 1.0 Å, so that form isn't a level layer. Its own record lists doubts.", "r²SCAN+rVV10": 1.46, "RPBE": 1.78, "PBEsol": 1.69}], "agreement": {"margin": 0.05, "all methods": {"on_each_member's_sign": {"agree": 5, "disagree": 0}, "on_each_pair's_order": {"agree": 6, "disagree": 3, "too_close_to_tell": 1}}, "RPBE against r²SCAN+rVV10": {"on_each_member's_sign": {"agree": 5, "disagree": 0}, "on_each_pair's_order": {"agree": 6, "disagree": 3, "too_close_to_tell": 1}, "mean_difference": 0.052, "mean_absolute_difference_as_percent_of_the_mean_size": 8.9, "mean_absolute_difference_in_changes_between_members_as_percent_of_their_mean_size": 33.2}, "PBEsol against r²SCAN+rVV10": {"on_each_member's_sign": {"agree": 5, "disagree": 0}, "on_each_pair's_order": {"agree": 8, "disagree": 0, "too_close_to_tell": 2}, "mean_difference": 0.204, "mean_absolute_difference_as_percent_of_the_mean_size": 10.5, "mean_absolute_difference_in_changes_between_members_as_percent_of_their_mean_size": 25.0}}}, {"quantity": "energy per atom over the bulk metal, in eV", "methods_and_checks": ["Slab DFT in our DFT code, on the lowest flat and heaped clusters that a search with learned potentials and DFT found. Each semilocal method relaxed those, and any hybrid's or VASP's values are single points. A positive binding is a gain. One that breaks or much stretches a bond of the slab counts as reacted, and is used only where no other was found, or where most clusters react. A cluster is heaped if an atom sits on top of others, or stands over 1.2 Å above one and clearly further from the slab, so an upright one counts. Any other is called flat, and can be tilted, puckered or even three-dimensional. Either may be a saddle. This method missed our own marks against measurements. In r²SCAN+rVV10, dimers' binding on metals had a median error of 47% (0.09 eV; always guessing the measured median gives 34%), too strong in 6 of 14, with the right sign in 10 of 11 changes over 0.1 eV. Lone atoms' binding, nearly all on metals, had a median error of 26% (0.53 eV; always guessing the measured median gives 15%), too strong in 21 of 26, with the right sign in 48 of 62 changes over 0.1 eV. Whether the flat cluster of six is the lower gave the observed wetting in 50 of 59 pairs, and wrongly said 'wets' in 9 and 'does not wet' in 0, while guessing that metals alone are wetted gets 50. No nitride, silica or passivated face was among these. The search can miss a form's lowest cluster, and the slab, its mesh or a sheet's cell can be too small. A search of twice the effort from another seed, on 25 random pairs whose surface mostly stays intact, ended over 0.1 eV lower for 8 of 129 structures and as much higher for 1 (by at most 1.2 eV, or 11% of that one's binding against free atoms). It found 6 forms that the first hadn't, and missed 3. With a denser mesh (and a metal one layer thicker) or a wider sheet, the binding per atom of 12 clusters of four against free atoms moved by at most 0.09 eV (2%). Heaped less flat moved by at most 0.11 eV (10% of its mean size), but for one case whose new search missed the lowest heap, by 2.0 eV."], "members": [{"member": "2 atoms", "r²SCAN+rVV10": 2.98, "RPBE": 2.91, "PBEsol": 3.14}, {"member": "3 atoms", "note": "Its own record lists doubts.", "r²SCAN+rVV10": 2.72, "RPBE": 2.59, "PBEsol": 2.77}, {"member": "4 atoms", "note": "Its own record lists doubts.", "r²SCAN+rVV10": 2.25, "RPBE": 2.18, "PBEsol": 2.26}, {"member": "5 atoms", "note": "Its flat form's atoms differ in height by 1.0 Å, so that form isn't a level layer. Its own record lists doubts.", "r²SCAN+rVV10": 2.02, "RPBE": 1.91, "PBEsol": 2.07}, {"member": "6 atoms", "note": "Its flat form's atoms differ in height by 1.0 Å, so that form isn't a level layer. Its own record lists doubts.", "r²SCAN+rVV10": 2.07, "RPBE": 1.9, "PBEsol": 2.11}], "agreement": {"margin": 0.04, "all methods": {"on_each_member's_sign": {"agree": 5, "disagree": 0}, "on_each_pair's_order": {"agree": 9, "disagree": 0, "too_close_to_tell": 1}}, "RPBE against r²SCAN+rVV10": {"on_each_member's_sign": {"agree": 5, "disagree": 0}, "on_each_pair's_order": {"agree": 9, "disagree": 0, "too_close_to_tell": 1}, "mean_difference": -0.11, "mean_absolute_difference_as_percent_of_the_mean_size": 4.6, "mean_absolute_difference_in_changes_between_members_as_percent_of_their_mean_size": 10.1}, "PBEsol against r²SCAN+rVV10": {"on_each_member's_sign": {"agree": 5, "disagree": 0}, "on_each_pair's_order": {"agree": 9, "disagree": 0, "too_close_to_tell": 1}, "mean_difference": 0.062, "mean_absolute_difference_as_percent_of_the_mean_size": 2.6, "mean_absolute_difference_in_changes_between_members_as_percent_of_their_mean_size": 12.1}}}, {"quantity": "heaped less flat, for the whole cluster (positive if flat is lower), in eV", "methods_and_checks": ["Slab DFT in our DFT code, on the lowest flat and heaped clusters that a search with learned potentials and DFT found. Each semilocal method relaxed those, and any hybrid's or VASP's values are single points. A positive binding is a gain. One that breaks or much stretches a bond of the slab counts as reacted, and is used only where no other was found, or where most clusters react. A cluster is heaped if an atom sits on top of others, or stands over 1.2 Å above one and clearly further from the slab, so an upright one counts. Any other is called flat, and can be tilted, puckered or even three-dimensional. Either may be a saddle. This method missed our own marks against measurements. In r²SCAN+rVV10, dimers' binding on metals had a median error of 47% (0.09 eV; always guessing the measured median gives 34%), too strong in 6 of 14, with the right sign in 10 of 11 changes over 0.1 eV. Lone atoms' binding, nearly all on metals, had a median error of 26% (0.53 eV; always guessing the measured median gives 15%), too strong in 21 of 26, with the right sign in 48 of 62 changes over 0.1 eV. Whether the flat cluster of six is the lower gave the observed wetting in 50 of 59 pairs, and wrongly said 'wets' in 9 and 'does not wet' in 0, while guessing that metals alone are wetted gets 50. No nitride, silica or passivated face was among these. The search can miss a form's lowest cluster, and the slab, its mesh or a sheet's cell can be too small. A search of twice the effort from another seed, on 25 random pairs whose surface mostly stays intact, ended over 0.1 eV lower for 8 of 129 structures and as much higher for 1 (by at most 1.2 eV, or 11% of that one's binding against free atoms). It found 6 forms that the first hadn't, and missed 3. With a denser mesh (and a metal one layer thicker) or a wider sheet, the binding per atom of 12 clusters of four against free atoms moved by at most 0.09 eV (2%). Heaped less flat moved by at most 0.11 eV (10% of its mean size), but for one case whose new search missed the lowest heap, by 2.0 eV."], "members": [{"member": "3 atoms", "note": "Its own record lists doubts.", "r²SCAN+rVV10": 0.85, "RPBE": 0.66, "PBEsol": 1.32}, {"member": "4 atoms", "note": "Its own record lists doubts.", "r²SCAN+rVV10": 0.99, "RPBE": 0.9, "PBEsol": 1.45}, {"member": "5 atoms", "note": "Its flat form's atoms differ in height by 1.0 Å, so that form isn't a level layer. Its own record lists doubts.", "r²SCAN+rVV10": -1.37, "RPBE": -1.29, "PBEsol": -1.32}, {"member": "6 atoms", "note": "Its flat form's atoms differ in height by 1.0 Å, so that form isn't a level layer. Its own record lists doubts.", "r²SCAN+rVV10": -0.76, "RPBE": -0.83, "PBEsol": -0.85}], "agreement": {"margin": 0.05, "all methods": {"on_each_member's_sign": {"agree": 4, "disagree": 0}, "on_each_pair's_order": {"agree": 6, "disagree": 0}}, "RPBE against r²SCAN+rVV10": {"on_each_member's_sign": {"agree": 4, "disagree": 0}, "on_each_pair's_order": {"agree": 6, "disagree": 0}, "mean_difference": -0.0675, "mean_absolute_difference_as_percent_of_the_mean_size": 10.8, "mean_absolute_difference_in_changes_between_members_as_percent_of_their_mean_size": 9.6}, "PBEsol against r²SCAN+rVV10": {"on_each_member's_sign": {"agree": 4, "disagree": 0}, "on_each_pair's_order": {"agree": 6, "disagree": 0}, "mean_difference": 0.223, "mean_absolute_difference_as_percent_of_the_mean_size": 27.0, "mean_absolute_difference_in_changes_between_members_as_percent_of_their_mean_size": 24.1}}}]}